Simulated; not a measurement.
{"series": "Thermal ALD on Mo(110) with AlH3(N(CH3)3)", "what_changes": "the metal's precursor", "about": "These values are gathered from the members' own records, and the series may have further members that aren't given here. A pair of members is compared in the methods that have both. The methods disagree on it if two put it in opposite orders, each by more than any stated margin, and it's otherwise too close to tell if one is within that margin. Signs are counted likewise. A percentage is null where the mean size is within the margin. Agreement between methods doesn't show that they're right.", "quantities": [{"quantity": "the lowest temperature at which the film grows, limited or not, in K", "methods_and_checks": ["Our own mean-field simulations of thermal ALD on one face of the film, every 25 °C from 50 to 650 °C, with rate constants from plane-wave DFT: rev-vdW-DF2's structures and vibrations, and each functional's single points. Doses are 10 Pa of the precursor for 2 s and 100 Pa of each co-reactant for 10 s. optB88-vdW is close kin to rev-vdW-DF2, and RPBE has no dispersion, which can give a molecule a false barrier to landing. The model has only the film's own surface and buries free carbon only where a quantity says so, so it can miss the decomposition that ends a real window. It assumes that by-products never return, so that an uphill cycle can run, that a dose of Si or B limits itself, and that just one layer of a compound film can react in a cycle, and mixes freely. It also assumes that H and a co-reactant's own species don't crowd the precursor's, though in DFT's layers they do. Many windows rest on that, so a note gives rev-vdW-DF2's value with shared crowding where it differs. Each cycle has its own list of steps, whose choice can change a carbon-bearing precursor's growth hundreds of times, and decide whether there is any. A full layer can jam, since a step's products need their whole size in it, which can give a false lack of growth. Growth can be very sensitive to those sizes: making one residue 7% smaller cut one cycle's a hundredfold, and giving fragments that differ only in H their own sizes, in place of one, moved some onsets by over 200 K, in several functionals alike. Growth counts as the film's where it's near its composition, the precursor doesn't go on depositing with its residues, and no one foreign solid stays favoured, with over one atom a nm² of its foreign elements on the face, through all the doses (in unlimited growth, the precursor's) of the last cycle, or of most of the last ones where they swing. One usually is after some dose, so a real film may be impure. Growth doesn't count as self-limited where a longer dose of the precursor, or of a co-reactant with Al or Zn, was found to raise the deposit steeply, to several layers. All four functionals put every checked deposition from a halide, a carbonyl or RuO4 too far uphill, by about half of its enthalpy's mean size, so a lack of growth, or etching, may be false even where they agree. This model missed our pass mark against published processes (70% of each outcome right, and temperatures within 50 K, better than guessing their median and 75% in order). So did an earlier version, whose cases guided its changes. It ran at its own doses, on flat faces, and is fitted to no case, but wasn't built blind to any. Growth counted, self-limited or not, at any temperature that the paper tried, unless one foreign solid stayed favoured. The figures are rev-vdW-DF2's. Its new cases are too few for a pass. Of 6 processes that grew the metal, it grew it in 3, but all of those are just old cases with one more dose. In 6 that grew an oxide or a nitride, it grew no metal, but nothing else either. For 7 precursors, its temperatures of decomposition were a mean 219 K from the published ones (42% of the absolute temperature; +162 K with its sign), or 120 K (23%; +40 K) if their carbon can become graphite, against 85 K for guessing their median. Many of the published ones are only upper bounds, and one is disputed. On the old cases, which are no test of the changes, it grew the metal in 19 of the 24 that did (RPBE in 4, and rev-vdW-DF2 in 2 if every adsorbate crowds every other), and wrongly in 3 of the 11 that didn't. It was off by 78 K (16%; +58 K) in 18 lowest reported temperatures of growth, against 47 K for guessing, and by 267 K (50%; +255 K) in 8 of decomposition, or 126 K (24%; +37 K) with graphite, against 86 K. Temperatures outside 50 to 650 °C count as those ends, and without graphite 9 of the 15 precursors didn't decompose below 650 °C. Most of the processes that grew the metal burn the ligands of Ru, Rh or Ir, and none confirms the model's growth from a chloride, or of a silicide or an aluminide. The model also missed our pass mark on published processes for Co, Cu, Ni, Pt, W and four nitrides, with no silicide or aluminide among them. They were listed beforehand, but the model was then changed after runs on closely related cycles, and a few weren't calculated. In rev-vdW-DF2 it grew the metal in 13 of 15 that did (7 if every adsorbate crowds every other, and 4 in RPBE), though two of those were only a Cu precursor's own decomposition. The count stayed at 13 until more of nitrogen's steps were added, which made it 14, but that came after these results had been seen, so the gain is no test. It grew the metal in just 2 of 12 more that had been set aside as poorer tests. It grew a conducting nitride in 2 of 10 that did, and only from 450 °C. Of 28 that gave an oxide, another nitride or nothing, it wrongly grew the conductor in 11 (4 with that crowding), and nothing in 14. With O₂ or O₃ as the only co-reactant, all 12 processes of Co, Cu, Ni and W really gave oxides, but it gave the metal in 7. It was off by a mean 122 K (23% of the absolute temperature; +89 K with its sign) in 11 lowest reported temperatures of growth, most of all on the nitrides, against 79 K for guessing their median. In 11 temperatures of decomposition, many only bounds and none on Cu or Ni, it was off by 264 K (51%; +264 K), or 135 K (26%; +84 K) with graphite, against 66 K. Those figures count as 650 °C the 2 that didn't grow below that, and the 7 that didn't decompose (1 with graphite)."], "members": [{"member": "Mo((CH3)3CN)2(N(CH3)2)2", "note": "None up to 923 K in rev-vdW-DF2, r²SCAN+rVV10, optB88-vdW and RPBE. The precursor's carbon has no sink in the model's main runs, so any that stays shuts the face, and limits the growth by assumption. A lack of deposition by the precursor alone, or a window's upper end, is therefore no sign that it's stable. In the other limit, if its carbon can also become graphite with no barrier, which may be too easy, the precursor alone first goes on depositing at 550 °C in rev-vdW-DF2. Only bare C atoms and chains become graphite, so any other fragments can jam the face, and delay that by over 100 K."}, {"member": "Mo((CH3)3CN)2Cl2", "note": "None up to 923 K in rev-vdW-DF2, r²SCAN+rVV10, optB88-vdW and RPBE. The precursor's carbon has no sink in the model's main runs, so any that stays shuts the face, and limits the growth by assumption. A lack of deposition by the precursor alone, or a window's upper end, is therefore no sign that it's stable. In the other limit, if its carbon can also become graphite with no barrier, which may be too easy, the precursor alone first goes on depositing at 625 °C in rev-vdW-DF2. Only bare C atoms and chains become graphite, so any other fragments can jam the face, and delay that by over 100 K."}, {"member": "Mo(N(CH3)2)4", "note": "None up to 923 K in rev-vdW-DF2, r²SCAN+rVV10, optB88-vdW and RPBE. The precursor's carbon has no sink in the model's main runs, so any that stays shuts the face, and limits the growth by assumption. A lack of deposition by the precursor alone, or a window's upper end, is therefore no sign that it's stable. In the other limit, if its carbon can also become graphite with no barrier, which may be too easy, the precursor alone first goes on depositing at 525 °C in rev-vdW-DF2. Only bare C atoms and chains become graphite, so any other fragments can jam the face, and delay that by over 100 K."}, {"member": "Mo(acac)3", "note": "None up to 923 K in rev-vdW-DF2, r²SCAN+rVV10, optB88-vdW and RPBE. As the precursor lands, a ligand already lets go of much of its hold on the metal, so its binding includes that, and its first barriers aren't those of the whole molecule. Whether a search finds such a form is partly chance, and can make similar precursors' binding differ by over 2 eV. The precursor's carbon has no sink in the model's main runs, so any that stays shuts the face, and limits the growth by assumption. A lack of deposition by the precursor alone, or a window's upper end, is therefore no sign that it's stable. In the other limit, if its carbon can also become graphite with no barrier, which may be too easy, the precursor alone first goes on depositing at 625 °C in rev-vdW-DF2. Only bare C atoms and chains become graphite, so any other fragments can jam the face, and delay that by over 100 K."}, {"member": "MoBr4", "note": "None up to 923 K in rev-vdW-DF2, r²SCAN+rVV10 and optB88-vdW. Perhaps lower in RPBE. With shared crowding, 548 K. No calculated solid limits how fast AlHBr2 can leave, so that volatility is assumed.", "RPBE": 323.0}, {"member": "MoCl4", "note": "None up to 923 K in rev-vdW-DF2 and r²SCAN+rVV10. Perhaps lower in optB88-vdW and RPBE. With shared crowding, 498 K. The cycles already deposit from 323 K in rev-vdW-DF2 (solid AlN) and 348 K in r²SCAN+rVV10 (solid Mo2C), and only the favouring of that solid keeps this from counting. How much of it would form wasn't calculated. AlCl3 leaves as fast as its vapour pressure in the model allows at 50 °C in optB88-vdW. That rate is an upper bound, and the pressure can be several powers of ten off, so any etching, onset or end of growth there is unsure. At 50 °C in rev-vdW-DF2; 50 °C in optB88-vdW the cycles don't settle, but swing, and their mean is given. Such swings need the model's uniform layer, and may not be real.", "optB88-vdW": 323.0, "RPBE": 323.0}, {"member": "MoCl5", "note": "None up to 923 K in rev-vdW-DF2, optB88-vdW and RPBE. With shared crowding, 698 K. The cycles already deposit from 348 K in rev-vdW-DF2 (solid MoC), 323 K in optB88-vdW (solid MoC) and 373 K in RPBE (solid Mo2C), and only the favouring of that solid keeps this from counting. How much of it would form wasn't calculated. No calculated solid limits how fast AlHCl2 can leave, so that volatility is assumed. AlCl3 or MoCl4 leaves as fast as its vapour pressure in the model allows at 50 and 100 °C in optB88-vdW. That rate is an upper bound, and the pressure can be several powers of ten off, so any etching, onset or end of growth there is unsure. ", "r²SCAN+rVV10": 398.0}, {"member": "MoCp2Cl2", "note": "None up to 923 K in rev-vdW-DF2, r²SCAN+rVV10, optB88-vdW and RPBE. As the precursor lands, a ligand already lets go of much of its hold on the metal, so its binding includes that, and its first barriers aren't those of the whole molecule. Whether a search finds such a form is partly chance, and can make similar precursors' binding differ by over 2 eV. The precursor's carbon has no sink in the model's main runs, so any that stays shuts the face, and limits the growth by assumption. A lack of deposition by the precursor alone, or a window's upper end, is therefore no sign that it's stable. In the other limit, if its carbon can also become graphite with no barrier, which may be too easy, the precursor alone first goes on depositing at 400 °C in rev-vdW-DF2. Only bare C atoms and chains become graphite, so any other fragments can jam the face, and delay that by over 100 K."}, {"member": "MoF5", "note": "None up to 923 K in rev-vdW-DF2, r²SCAN+rVV10, optB88-vdW and RPBE. With shared crowding, 848 K. The cycles already deposit from 323 K in rev-vdW-DF2 (solid AlF3), 348 K in r²SCAN+rVV10 (solid AlF3) and 323 K in optB88-vdW (solid AlF3), and only the favouring of that solid keeps this from counting. How much of it would form wasn't calculated. No calculated solid limits how fast AlHF2 can leave, so that volatility is assumed. AlF or AlF3 or MoF4 leaves as fast as its vapour pressure in the model allows at 100 and 275 to 500 °C in rev-vdW-DF2; 175 to 225 and 425 to 650 °C in r²SCAN+rVV10; 150 to 175, 250 to 375 and 425 to 550 °C in optB88-vdW; 175 to 225 °C in RPBE. That rate is an upper bound, and the pressure can be several powers of ten off, so any etching, onset or end of growth there is unsure. At 50 and 275 to 300 °C in rev-vdW-DF2; 150 °C in r²SCAN+rVV10; 275 °C in optB88-vdW; 200 °C in RPBE the cycles don't settle, but swing, and their mean is given. Such swings need the model's uniform layer, and may not be real."}, {"member": "MoF6", "note": "None up to 923 K in rev-vdW-DF2, r²SCAN+rVV10, optB88-vdW and RPBE. The cycles already deposit from 323 K in rev-vdW-DF2 (solid AlF3) and 448 K in RPBE (solid AlF3), and only the favouring of that solid keeps this from counting. How much of it would form wasn't calculated. No calculated solid limits how fast AlHF2 can leave, so that volatility is assumed. AlF or AlF3 leaves as fast as its vapour pressure in the model allows at 275 to 450 °C in rev-vdW-DF2; 425 to 650 °C in r²SCAN+rVV10; 250 to 375 and 425 to 525 °C in optB88-vdW; 175 to 225 °C in RPBE. That rate is an upper bound, and the pressure can be several powers of ten off, so any etching, onset or end of growth there is unsure. At 50 to 75 and 275 to 300 °C in rev-vdW-DF2; 275 °C in optB88-vdW; 200 °C in RPBE the cycles don't settle, but swing, and their mean is given. Such swings need the model's uniform layer, and may not be real."}, {"member": "MoI4", "note": "None up to 923 K in rev-vdW-DF2, r²SCAN+rVV10 and optB88-vdW. Perhaps lower in RPBE. With shared crowding, 498 K. The cycles already deposit from 323 K in rev-vdW-DF2 (solid AlN) and 348 K in r²SCAN+rVV10 (solid AlN), and only the favouring of that solid keeps this from counting. How much of it would form wasn't calculated. No calculated solid limits how fast AlHI2 can leave, so that volatility is assumed. AlI3 or MoI3 leaves as fast as its vapour pressure in the model allows at 400 to 425 °C in rev-vdW-DF2; 425 to 525 °C in r²SCAN+rVV10; 50 to 100 and 425 to 475 °C in optB88-vdW. That rate is an upper bound, and the pressure can be several powers of ten off, so any etching, onset or end of growth there is unsure. In rev-vdW-DF2 MoI4's dose is over 10,000 times its vapour pressure at 50 to 75 °C, so it would probably just condense there. The model doesn't let it, so any growth there may be false. At 75 °C in r²SCAN+rVV10 the cycles don't settle, but swing, and their mean is given. Such swings need the model's uniform layer, and may not be real.", "RPBE": 323.0}, {"member": "MoO2(acac)2", "note": "None up to 923 K in rev-vdW-DF2, r²SCAN+rVV10, optB88-vdW and RPBE. The precursor's carbon has no sink in the model's main runs, so any that stays shuts the face, and limits the growth by assumption. A lack of deposition by the precursor alone, or a window's upper end, is therefore no sign that it's stable. In the other limit, if its carbon can also become graphite with no barrier, which may be too easy, the precursor alone first goes on depositing at 625 °C in rev-vdW-DF2. Only bare C atoms and chains become graphite, so any other fragments can jam the face, and delay that by over 100 K. Near or below the simulated amounts of O*, DFT's layers rebuild the face or react, so their saturation is unsure, and a real face may go on reacting."}, {"member": "MoO2Br2", "note": "None up to 923 K in rev-vdW-DF2, r²SCAN+rVV10, optB88-vdW and RPBE. AlBr leaves as fast as its vapour pressure in the model allows at 50 °C in RPBE. That rate is an upper bound, and the pressure can be several powers of ten off, so any etching, onset or end of growth there is unsure. Near or below the simulated amounts of O*, DFT's layers rebuild the face or react, so their saturation is unsure, and a real face may go on reacting."}, {"member": "MoO2Cl2", "note": "None up to 923 K in rev-vdW-DF2, r²SCAN+rVV10, optB88-vdW and RPBE. Near or below the simulated amounts of O*, DFT's layers rebuild the face or react, so their saturation is unsure, and a real face may go on reacting."}, {"member": "MoO2F2", "note": "None up to 923 K in rev-vdW-DF2, r²SCAN+rVV10, optB88-vdW and RPBE. AlF or MoO2F leaves as fast as its vapour pressure in the model allows at 475 to 550 °C in rev-vdW-DF2; 525 to 650 °C in r²SCAN+rVV10; 250 and 500 to 575 °C in optB88-vdW. That rate is an upper bound, and the pressure can be several powers of ten off, so any etching, onset or end of growth there is unsure. Near or below the simulated amounts of O*, DFT's layers rebuild the face or react, so their saturation is unsure, and a real face may go on reacting."}, {"member": "MoO2I2", "note": "None up to 923 K in rev-vdW-DF2, r²SCAN+rVV10, optB88-vdW and RPBE. In rev-vdW-DF2 MoO2I2's dose is over 10,000 times its vapour pressure at 50 to 75 °C, so it would probably just condense there. The model doesn't let it, so any growth there may be false. Near or below the simulated amounts of O*, DFT's layers rebuild the face or react, so their saturation is unsure, and a real face may go on reacting."}, {"member": "MoOCl3", "note": "None up to 923 K in rev-vdW-DF2, r²SCAN+rVV10 and optB88-vdW. With shared crowding, 498 K. The cycles already deposit from 323 K in rev-vdW-DF2 (solid Al2O3), 348 K in r²SCAN+rVV10 (solid Al2O3), 323 K in optB88-vdW (solid Al2O3) and 323 K in RPBE (solid Al2O3), and only the favouring of that solid keeps this from counting. How much of it would form wasn't calculated. AlCl3 or MoCl3 or MoCl4 or MoOCl2 leaves as fast as its vapour pressure in the model allows at 350 °C in r²SCAN+rVV10; 50 to 150 and 350 to 375 °C in optB88-vdW. That rate is an upper bound, and the pressure can be several powers of ten off, so any etching, onset or end of growth there is unsure. At 325 °C in r²SCAN+rVV10 the cycles don't settle, but swing, and their mean is given. Such swings need the model's uniform layer, and may not be real.", "RPBE": 348.0}, {"member": "MoOCl4", "note": "None up to 923 K in rev-vdW-DF2, r²SCAN+rVV10, optB88-vdW and RPBE. The cycles already deposit from 348 K in rev-vdW-DF2 (solid Al2O3) and 373 K in RPBE (solid Al2O3), and only the favouring of that solid keeps this from counting. How much of it would form wasn't calculated. AlCl or AlCl3 or MoOCl3 leaves as fast as its vapour pressure in the model allows at 275 °C in r²SCAN+rVV10; 50 °C in optB88-vdW. That rate is an upper bound, and the pressure can be several powers of ten off, so any etching, onset or end of growth there is unsure. Near or below the simulated amounts of O*, DFT's layers rebuild the face or react, so their saturation is unsure, and a real face may go on reacting."}, {"member": "MoOF4", "note": "None up to 923 K in rev-vdW-DF2, r²SCAN+rVV10, optB88-vdW and RPBE. The cycles already deposit from 348 K in rev-vdW-DF2 (solid Al2O3) and 398 K in r²SCAN+rVV10 (solid Al2O3), and only the favouring of that solid keeps this from counting. How much of it would form wasn't calculated. No calculated solid limits how fast AlHF2 can leave, so that volatility is assumed. AlF or AlF3 leaves as fast as its vapour pressure in the model allows at 275 to 350, 400 to 425 and 475 °C in rev-vdW-DF2; 425 to 625 °C in r²SCAN+rVV10; 250 to 375 and 425 to 500 °C in optB88-vdW; 175 to 225 °C in RPBE. That rate is an upper bound, and the pressure can be several powers of ten off, so any etching, onset or end of growth there is unsure. At 300 °C in rev-vdW-DF2; 275 to 300 °C in optB88-vdW the cycles don't settle, but swing, and their mean is given. Such swings need the model's uniform layer, and may not be real. Near or below the simulated amounts of O*, DFT's layers rebuild the face or react, so their saturation is unsure, and a real face may go on reacting."}]}, {"quantity": "the lowest temperature at which the precursor by itself goes on depositing its metal, or a carbide, nitride, oxide or phosphide of it, in K", "methods_and_checks": ["Our own mean-field simulations of thermal ALD on one face of the film, every 25 °C from 50 to 650 °C, with rate constants from plane-wave DFT: rev-vdW-DF2's structures and vibrations, and each functional's single points. Doses are 10 Pa of the precursor for 2 s and 100 Pa of each co-reactant for 10 s. optB88-vdW is close kin to rev-vdW-DF2, and RPBE has no dispersion, which can give a molecule a false barrier to landing. The model has only the film's own surface and buries free carbon only where a quantity says so, so it can miss the decomposition that ends a real window. It assumes that by-products never return, so that an uphill cycle can run, that a dose of Si or B limits itself, and that just one layer of a compound film can react in a cycle, and mixes freely. It also assumes that H and a co-reactant's own species don't crowd the precursor's, though in DFT's layers they do. Many windows rest on that, so a note gives rev-vdW-DF2's value with shared crowding where it differs. Each cycle has its own list of steps, whose choice can change a carbon-bearing precursor's growth hundreds of times, and decide whether there is any. A full layer can jam, since a step's products need their whole size in it, which can give a false lack of growth. Growth can be very sensitive to those sizes: making one residue 7% smaller cut one cycle's a hundredfold, and giving fragments that differ only in H their own sizes, in place of one, moved some onsets by over 200 K, in several functionals alike. Growth counts as the film's where it's near its composition, the precursor doesn't go on depositing with its residues, and no one foreign solid stays favoured, with over one atom a nm² of its foreign elements on the face, through all the doses (in unlimited growth, the precursor's) of the last cycle, or of most of the last ones where they swing. One usually is after some dose, so a real film may be impure. Growth doesn't count as self-limited where a longer dose of the precursor, or of a co-reactant with Al or Zn, was found to raise the deposit steeply, to several layers. All four functionals put every checked deposition from a halide, a carbonyl or RuO4 too far uphill, by about half of its enthalpy's mean size, so a lack of growth, or etching, may be false even where they agree. This model missed our pass mark against published processes (70% of each outcome right, and temperatures within 50 K, better than guessing their median and 75% in order). So did an earlier version, whose cases guided its changes. It ran at its own doses, on flat faces, and is fitted to no case, but wasn't built blind to any. Growth counted, self-limited or not, at any temperature that the paper tried, unless one foreign solid stayed favoured. The figures are rev-vdW-DF2's. Its new cases are too few for a pass. Of 6 processes that grew the metal, it grew it in 3, but all of those are just old cases with one more dose. In 6 that grew an oxide or a nitride, it grew no metal, but nothing else either. For 7 precursors, its temperatures of decomposition were a mean 219 K from the published ones (42% of the absolute temperature; +162 K with its sign), or 120 K (23%; +40 K) if their carbon can become graphite, against 85 K for guessing their median. Many of the published ones are only upper bounds, and one is disputed. On the old cases, which are no test of the changes, it grew the metal in 19 of the 24 that did (RPBE in 4, and rev-vdW-DF2 in 2 if every adsorbate crowds every other), and wrongly in 3 of the 11 that didn't. It was off by 78 K (16%; +58 K) in 18 lowest reported temperatures of growth, against 47 K for guessing, and by 267 K (50%; +255 K) in 8 of decomposition, or 126 K (24%; +37 K) with graphite, against 86 K. Temperatures outside 50 to 650 °C count as those ends, and without graphite 9 of the 15 precursors didn't decompose below 650 °C. Most of the processes that grew the metal burn the ligands of Ru, Rh or Ir, and none confirms the model's growth from a chloride, or of a silicide or an aluminide. The model also missed our pass mark on published processes for Co, Cu, Ni, Pt, W and four nitrides, with no silicide or aluminide among them. They were listed beforehand, but the model was then changed after runs on closely related cycles, and a few weren't calculated. In rev-vdW-DF2 it grew the metal in 13 of 15 that did (7 if every adsorbate crowds every other, and 4 in RPBE), though two of those were only a Cu precursor's own decomposition. The count stayed at 13 until more of nitrogen's steps were added, which made it 14, but that came after these results had been seen, so the gain is no test. It grew the metal in just 2 of 12 more that had been set aside as poorer tests. It grew a conducting nitride in 2 of 10 that did, and only from 450 °C. Of 28 that gave an oxide, another nitride or nothing, it wrongly grew the conductor in 11 (4 with that crowding), and nothing in 14. With O₂ or O₃ as the only co-reactant, all 12 processes of Co, Cu, Ni and W really gave oxides, but it gave the metal in 7. It was off by a mean 122 K (23% of the absolute temperature; +89 K with its sign) in 11 lowest reported temperatures of growth, most of all on the nitrides, against 79 K for guessing their median. In 11 temperatures of decomposition, many only bounds and none on Cu or Ni, it was off by 264 K (51%; +264 K), or 135 K (26%; +84 K) with graphite, against 66 K. Those figures count as 650 °C the 2 that didn't grow below that, and the 7 that didn't decompose (1 with graphite)."], "members": [{"member": "Mo((CH3)3CN)2(N(CH3)2)2", "note": "No temperature can be given in rev-vdW-DF2, r²SCAN+rVV10, optB88-vdW and RPBE. The precursor's carbon has no sink in the model's main runs, so any that stays shuts the face, and limits the growth by assumption. A lack of deposition by the precursor alone, or a window's upper end, is therefore no sign that it's stable. In the other limit, if its carbon can also become graphite with no barrier, which may be too easy, the precursor alone first goes on depositing at 550 °C in rev-vdW-DF2. Only bare C atoms and chains become graphite, so any other fragments can jam the face, and delay that by over 100 K."}, {"member": "Mo((CH3)3CN)2Cl2", "note": "No temperature can be given in rev-vdW-DF2, r²SCAN+rVV10, optB88-vdW and RPBE. The precursor's carbon has no sink in the model's main runs, so any that stays shuts the face, and limits the growth by assumption. A lack of deposition by the precursor alone, or a window's upper end, is therefore no sign that it's stable. In the other limit, if its carbon can also become graphite with no barrier, which may be too easy, the precursor alone first goes on depositing at 625 °C in rev-vdW-DF2. Only bare C atoms and chains become graphite, so any other fragments can jam the face, and delay that by over 100 K."}, {"member": "Mo(N(CH3)2)4", "note": "No temperature can be given in rev-vdW-DF2, r²SCAN+rVV10, optB88-vdW and RPBE. The precursor's carbon has no sink in the model's main runs, so any that stays shuts the face, and limits the growth by assumption. A lack of deposition by the precursor alone, or a window's upper end, is therefore no sign that it's stable. In the other limit, if its carbon can also become graphite with no barrier, which may be too easy, the precursor alone first goes on depositing at 525 °C in rev-vdW-DF2. Only bare C atoms and chains become graphite, so any other fragments can jam the face, and delay that by over 100 K."}, {"member": "Mo(acac)3", "note": "No temperature can be given in rev-vdW-DF2, r²SCAN+rVV10, optB88-vdW and RPBE. As the precursor lands, a ligand already lets go of much of its hold on the metal, so its binding includes that, and its first barriers aren't those of the whole molecule. Whether a search finds such a form is partly chance, and can make similar precursors' binding differ by over 2 eV. The precursor's carbon has no sink in the model's main runs, so any that stays shuts the face, and limits the growth by assumption. A lack of deposition by the precursor alone, or a window's upper end, is therefore no sign that it's stable. In the other limit, if its carbon can also become graphite with no barrier, which may be too easy, the precursor alone first goes on depositing at 625 °C in rev-vdW-DF2. Only bare C atoms and chains become graphite, so any other fragments can jam the face, and delay that by over 100 K."}, {"member": "MoBr4", "note": "None up to 923 K in RPBE.", "rev-vdW-DF2": 723.0, "r²SCAN+rVV10": 823.0, "optB88-vdW": 748.0}, {"member": "MoCl4", "note": "None up to 923 K in rev-vdW-DF2, r²SCAN+rVV10, optB88-vdW and RPBE."}, {"member": "MoCl5", "note": "None up to 923 K in rev-vdW-DF2, r²SCAN+rVV10, optB88-vdW and RPBE. MoCl4 leaves as fast as its vapour pressure in the model allows at 50 °C in optB88-vdW. That rate is an upper bound, and the pressure can be several powers of ten off, so any etching, onset or end of growth there is unsure."}, {"member": "MoCp2Cl2", "note": "No temperature can be given in rev-vdW-DF2, r²SCAN+rVV10, optB88-vdW and RPBE. As the precursor lands, a ligand already lets go of much of its hold on the metal, so its binding includes that, and its first barriers aren't those of the whole molecule. Whether a search finds such a form is partly chance, and can make similar precursors' binding differ by over 2 eV. The precursor's carbon has no sink in the model's main runs, so any that stays shuts the face, and limits the growth by assumption. A lack of deposition by the precursor alone, or a window's upper end, is therefore no sign that it's stable. In the other limit, if its carbon can also become graphite with no barrier, which may be too easy, the precursor alone first goes on depositing at 400 °C in rev-vdW-DF2. Only bare C atoms and chains become graphite, so any other fragments can jam the face, and delay that by over 100 K."}, {"member": "MoF5", "note": "None up to 923 K in rev-vdW-DF2 and RPBE. MoF4 leaves as fast as its vapour pressure in the model allows at 100 °C in rev-vdW-DF2; 175 to 225 °C in r²SCAN+rVV10; 150 to 175 °C in optB88-vdW. That rate is an upper bound, and the pressure can be several powers of ten off, so any etching, onset or end of growth there is unsure.", "r²SCAN+rVV10": 448.0, "optB88-vdW": 423.0}, {"member": "MoF6", "note": "None up to 923 K in rev-vdW-DF2, r²SCAN+rVV10, optB88-vdW and RPBE."}, {"member": "MoI4", "note": "MoI3 leaves as fast as its vapour pressure in the model allows at 400 to 425 °C in rev-vdW-DF2; 425 to 525 °C in r²SCAN+rVV10; 425 to 450 °C in optB88-vdW. That rate is an upper bound, and the pressure can be several powers of ten off, so any etching, onset or end of growth there is unsure. In rev-vdW-DF2 MoI4's dose is over 10,000 times its vapour pressure at 50 to 75 °C, so it would probably just condense there. The model doesn't let it, so any growth there may be false.", "rev-vdW-DF2": 523.0, "r²SCAN+rVV10": 623.0, "optB88-vdW": 548.0, "RPBE": 448.0}, {"member": "MoO2(acac)2", "note": "No temperature can be given in rev-vdW-DF2, r²SCAN+rVV10, optB88-vdW and RPBE. The precursor's carbon has no sink in the model's main runs, so any that stays shuts the face, and limits the growth by assumption. A lack of deposition by the precursor alone, or a window's upper end, is therefore no sign that it's stable. In the other limit, if its carbon can also become graphite with no barrier, which may be too easy, the precursor alone first goes on depositing at 625 °C in rev-vdW-DF2. Only bare C atoms and chains become graphite, so any other fragments can jam the face, and delay that by over 100 K. Near or below the simulated amounts of O*, DFT's layers rebuild the face or react, so their saturation is unsure, and a real face may go on reacting."}, {"member": "MoO2Br2", "note": "None up to 923 K in rev-vdW-DF2, r²SCAN+rVV10, optB88-vdW and RPBE. Near or below the simulated amounts of O*, DFT's layers rebuild the face or react, so their saturation is unsure, and a real face may go on reacting."}, {"member": "MoO2Cl2", "note": "None up to 923 K in rev-vdW-DF2, r²SCAN+rVV10, optB88-vdW and RPBE. Near or below the simulated amounts of O*, DFT's layers rebuild the face or react, so their saturation is unsure, and a real face may go on reacting."}, {"member": "MoO2F2", "note": "None up to 923 K in rev-vdW-DF2, r²SCAN+rVV10, optB88-vdW and RPBE. Near or below the simulated amounts of O*, DFT's layers rebuild the face or react, so their saturation is unsure, and a real face may go on reacting."}, {"member": "MoO2I2", "note": "None up to 923 K in rev-vdW-DF2, r²SCAN+rVV10, optB88-vdW and RPBE. In rev-vdW-DF2 MoO2I2's dose is over 10,000 times its vapour pressure at 50 to 75 °C, so it would probably just condense there. The model doesn't let it, so any growth there may be false. Near or below the simulated amounts of O*, DFT's layers rebuild the face or react, so their saturation is unsure, and a real face may go on reacting."}, {"member": "MoOCl3", "note": "None up to 923 K in r²SCAN+rVV10, optB88-vdW and RPBE. MoCl3 or MoCl4 or MoOCl2 leaves as fast as its vapour pressure in the model allows at 50 to 150 and 350 to 375 °C in optB88-vdW. That rate is an upper bound, and the pressure can be several powers of ten off, so any etching, onset or end of growth there is unsure.", "rev-vdW-DF2": 648.0}, {"member": "MoOCl4", "note": "None up to 923 K in rev-vdW-DF2, r²SCAN+rVV10, optB88-vdW and RPBE. Near or below the simulated amounts of O*, DFT's layers rebuild the face or react, so their saturation is unsure, and a real face may go on reacting."}, {"member": "MoOF4", "note": "None up to 923 K in rev-vdW-DF2, r²SCAN+rVV10, optB88-vdW and RPBE. Near or below the simulated amounts of O*, DFT's layers rebuild the face or react, so their saturation is unsure, and a real face may go on reacting."}], "agreement": {"margin": 25.0, "all methods but RPBE": {"on_each_member's_sign": {"agree": 3, "disagree": 0}, "on_each_pair's_order": {"agree": 3, "disagree": 0}}, "all methods": {"on_each_member's_sign": {"agree": 3, "disagree": 0}, "on_each_pair's_order": {"agree": 3, "disagree": 0}}, "r²SCAN+rVV10 against rev-vdW-DF2": {"on_each_member's_sign": {"agree": 2, "disagree": 0}, "on_each_pair's_order": {"agree": 1, "disagree": 0}, "mean_difference": 100.0, "mean_absolute_difference_as_percent_of_the_mean_size": 16.1, "mean_absolute_difference_in_changes_between_members_as_percent_of_their_mean_size": 0.0}, "optB88-vdW against rev-vdW-DF2": {"on_each_member's_sign": {"agree": 2, "disagree": 0}, "on_each_pair's_order": {"agree": 1, "disagree": 0}, "mean_difference": 25.0, "mean_absolute_difference_as_percent_of_the_mean_size": 4.0, "mean_absolute_difference_in_changes_between_members_as_percent_of_their_mean_size": 0.0}}}, {"quantity": "the lowest temperature at which one dose of the precursor by itself leaves a C atom a nm² in broken ligands, in K", "methods_and_checks": ["Our own mean-field simulations of thermal ALD on one face of the film, every 25 °C from 50 to 650 °C, with rate constants from plane-wave DFT: rev-vdW-DF2's structures and vibrations, and each functional's single points. Doses are 10 Pa of the precursor for 2 s and 100 Pa of each co-reactant for 10 s. optB88-vdW is close kin to rev-vdW-DF2, and RPBE has no dispersion, which can give a molecule a false barrier to landing. The model has only the film's own surface and buries free carbon only where a quantity says so, so it can miss the decomposition that ends a real window. It assumes that by-products never return, so that an uphill cycle can run, that a dose of Si or B limits itself, and that just one layer of a compound film can react in a cycle, and mixes freely. It also assumes that H and a co-reactant's own species don't crowd the precursor's, though in DFT's layers they do. Many windows rest on that, so a note gives rev-vdW-DF2's value with shared crowding where it differs. Each cycle has its own list of steps, whose choice can change a carbon-bearing precursor's growth hundreds of times, and decide whether there is any. A full layer can jam, since a step's products need their whole size in it, which can give a false lack of growth. Growth can be very sensitive to those sizes: making one residue 7% smaller cut one cycle's a hundredfold, and giving fragments that differ only in H their own sizes, in place of one, moved some onsets by over 200 K, in several functionals alike. Growth counts as the film's where it's near its composition, the precursor doesn't go on depositing with its residues, and no one foreign solid stays favoured, with over one atom a nm² of its foreign elements on the face, through all the doses (in unlimited growth, the precursor's) of the last cycle, or of most of the last ones where they swing. One usually is after some dose, so a real film may be impure. Growth doesn't count as self-limited where a longer dose of the precursor, or of a co-reactant with Al or Zn, was found to raise the deposit steeply, to several layers. All four functionals put every checked deposition from a halide, a carbonyl or RuO4 too far uphill, by about half of its enthalpy's mean size, so a lack of growth, or etching, may be false even where they agree. This model missed our pass mark against published processes (70% of each outcome right, and temperatures within 50 K, better than guessing their median and 75% in order). So did an earlier version, whose cases guided its changes. It ran at its own doses, on flat faces, and is fitted to no case, but wasn't built blind to any. Growth counted, self-limited or not, at any temperature that the paper tried, unless one foreign solid stayed favoured. The figures are rev-vdW-DF2's. Its new cases are too few for a pass. Of 6 processes that grew the metal, it grew it in 3, but all of those are just old cases with one more dose. In 6 that grew an oxide or a nitride, it grew no metal, but nothing else either. For 7 precursors, its temperatures of decomposition were a mean 219 K from the published ones (42% of the absolute temperature; +162 K with its sign), or 120 K (23%; +40 K) if their carbon can become graphite, against 85 K for guessing their median. Many of the published ones are only upper bounds, and one is disputed. On the old cases, which are no test of the changes, it grew the metal in 19 of the 24 that did (RPBE in 4, and rev-vdW-DF2 in 2 if every adsorbate crowds every other), and wrongly in 3 of the 11 that didn't. It was off by 78 K (16%; +58 K) in 18 lowest reported temperatures of growth, against 47 K for guessing, and by 267 K (50%; +255 K) in 8 of decomposition, or 126 K (24%; +37 K) with graphite, against 86 K. Temperatures outside 50 to 650 °C count as those ends, and without graphite 9 of the 15 precursors didn't decompose below 650 °C. Most of the processes that grew the metal burn the ligands of Ru, Rh or Ir, and none confirms the model's growth from a chloride, or of a silicide or an aluminide. The model also missed our pass mark on published processes for Co, Cu, Ni, Pt, W and four nitrides, with no silicide or aluminide among them. They were listed beforehand, but the model was then changed after runs on closely related cycles, and a few weren't calculated. In rev-vdW-DF2 it grew the metal in 13 of 15 that did (7 if every adsorbate crowds every other, and 4 in RPBE), though two of those were only a Cu precursor's own decomposition. The count stayed at 13 until more of nitrogen's steps were added, which made it 14, but that came after these results had been seen, so the gain is no test. It grew the metal in just 2 of 12 more that had been set aside as poorer tests. It grew a conducting nitride in 2 of 10 that did, and only from 450 °C. Of 28 that gave an oxide, another nitride or nothing, it wrongly grew the conductor in 11 (4 with that crowding), and nothing in 14. With O₂ or O₃ as the only co-reactant, all 12 processes of Co, Cu, Ni and W really gave oxides, but it gave the metal in 7. It was off by a mean 122 K (23% of the absolute temperature; +89 K with its sign) in 11 lowest reported temperatures of growth, most of all on the nitrides, against 79 K for guessing their median. In 11 temperatures of decomposition, many only bounds and none on Cu or Ni, it was off by 264 K (51%; +264 K), or 135 K (26%; +84 K) with graphite, against 66 K. Those figures count as 650 °C the 2 that didn't grow below that, and the 7 that didn't decompose (1 with graphite)."], "members": [{"member": "Mo((CH3)3CN)2(N(CH3)2)2", "note": "None up to 923 K in RPBE. Perhaps lower in rev-vdW-DF2, r²SCAN+rVV10 and optB88-vdW. The precursor's carbon has no sink in the model's main runs, so any that stays shuts the face, and limits the growth by assumption. A lack of deposition by the precursor alone, or a window's upper end, is therefore no sign that it's stable. In the other limit, if its carbon can also become graphite with no barrier, which may be too easy, the precursor alone first goes on depositing at 550 °C in rev-vdW-DF2. Only bare C atoms and chains become graphite, so any other fragments can jam the face, and delay that by over 100 K.", "rev-vdW-DF2": 323.0, "r²SCAN+rVV10": 323.0, "optB88-vdW": 323.0}, {"member": "Mo((CH3)3CN)2Cl2", "note": "Perhaps lower in rev-vdW-DF2, r²SCAN+rVV10, optB88-vdW and RPBE. The precursor's carbon has no sink in the model's main runs, so any that stays shuts the face, and limits the growth by assumption. A lack of deposition by the precursor alone, or a window's upper end, is therefore no sign that it's stable. In the other limit, if its carbon can also become graphite with no barrier, which may be too easy, the precursor alone first goes on depositing at 625 °C in rev-vdW-DF2. Only bare C atoms and chains become graphite, so any other fragments can jam the face, and delay that by over 100 K.", "rev-vdW-DF2": 323.0, "r²SCAN+rVV10": 323.0, "optB88-vdW": 323.0, "RPBE": 323.0}, {"member": "Mo(N(CH3)2)4", "note": "Perhaps lower in rev-vdW-DF2, r²SCAN+rVV10, optB88-vdW and RPBE. The precursor's carbon has no sink in the model's main runs, so any that stays shuts the face, and limits the growth by assumption. A lack of deposition by the precursor alone, or a window's upper end, is therefore no sign that it's stable. In the other limit, if its carbon can also become graphite with no barrier, which may be too easy, the precursor alone first goes on depositing at 525 °C in rev-vdW-DF2. Only bare C atoms and chains become graphite, so any other fragments can jam the face, and delay that by over 100 K.", "rev-vdW-DF2": 323.0, "r²SCAN+rVV10": 323.0, "optB88-vdW": 323.0, "RPBE": 323.0}, {"member": "Mo(acac)3", "note": "Perhaps lower in RPBE. With shared crowding, 373 K. As the precursor lands, a ligand already lets go of much of its hold on the metal, so its binding includes that, and its first barriers aren't those of the whole molecule. Whether a search finds such a form is partly chance, and can make similar precursors' binding differ by over 2 eV. The precursor's carbon has no sink in the model's main runs, so any that stays shuts the face, and limits the growth by assumption. A lack of deposition by the precursor alone, or a window's upper end, is therefore no sign that it's stable. In the other limit, if its carbon can also become graphite with no barrier, which may be too easy, the precursor alone first goes on depositing at 625 °C in rev-vdW-DF2. Only bare C atoms and chains become graphite, so any other fragments can jam the face, and delay that by over 100 K.", "rev-vdW-DF2": 348.0, "r²SCAN+rVV10": 423.0, "optB88-vdW": 348.0, "RPBE": 323.0}, {"member": "MoCp2Cl2", "note": "Perhaps lower in rev-vdW-DF2, r²SCAN+rVV10, optB88-vdW and RPBE. As the precursor lands, a ligand already lets go of much of its hold on the metal, so its binding includes that, and its first barriers aren't those of the whole molecule. Whether a search finds such a form is partly chance, and can make similar precursors' binding differ by over 2 eV. The precursor's carbon has no sink in the model's main runs, so any that stays shuts the face, and limits the growth by assumption. A lack of deposition by the precursor alone, or a window's upper end, is therefore no sign that it's stable. In the other limit, if its carbon can also become graphite with no barrier, which may be too easy, the precursor alone first goes on depositing at 400 °C in rev-vdW-DF2. Only bare C atoms and chains become graphite, so any other fragments can jam the face, and delay that by over 100 K.", "rev-vdW-DF2": 323.0, "r²SCAN+rVV10": 323.0, "optB88-vdW": 323.0, "RPBE": 323.0}, {"member": "MoO2(acac)2", "note": "Perhaps lower in rev-vdW-DF2, r²SCAN+rVV10, optB88-vdW and RPBE. The precursor's carbon has no sink in the model's main runs, so any that stays shuts the face, and limits the growth by assumption. A lack of deposition by the precursor alone, or a window's upper end, is therefore no sign that it's stable. In the other limit, if its carbon can also become graphite with no barrier, which may be too easy, the precursor alone first goes on depositing at 625 °C in rev-vdW-DF2. Only bare C atoms and chains become graphite, so any other fragments can jam the face, and delay that by over 100 K. Near or below the simulated amounts of O*, DFT's layers rebuild the face or react, so their saturation is unsure, and a real face may go on reacting.", "rev-vdW-DF2": 323.0, "r²SCAN+rVV10": 323.0, "optB88-vdW": 323.0, "RPBE": 323.0}], "agreement": {"margin": 25.0, "all methods but RPBE": {"on_each_member's_sign": {"agree": 6, "disagree": 0}, "on_each_pair's_order": {"agree": 0, "disagree": 0, "too_close_to_tell": 15}}, "all methods": {"on_each_member's_sign": {"agree": 6, "disagree": 0}, "on_each_pair's_order": {"agree": 0, "disagree": 0, "too_close_to_tell": 15}}, "r²SCAN+rVV10 against rev-vdW-DF2": {"on_each_member's_sign": {"agree": 6, "disagree": 0}, "on_each_pair's_order": {"agree": 0, "disagree": 0, "too_close_to_tell": 15}, "mean_difference": 12.5, "mean_absolute_difference_as_percent_of_the_mean_size": 3.8, "mean_absolute_difference_in_changes_between_members_as_percent_of_their_mean_size": null}, "optB88-vdW against rev-vdW-DF2": {"on_each_member's_sign": {"agree": 6, "disagree": 0}, "on_each_pair's_order": {"agree": 0, "disagree": 0, "too_close_to_tell": 15}, "mean_difference": 0.0, "mean_absolute_difference_as_percent_of_the_mean_size": 0.0, "mean_absolute_difference_in_changes_between_members_as_percent_of_their_mean_size": null}, "RPBE against rev-vdW-DF2": {"on_each_member's_sign": {"agree": 5, "disagree": 0}, "on_each_pair's_order": {"agree": 0, "disagree": 0, "too_close_to_tell": 10}, "mean_difference": -5.0, "mean_absolute_difference_as_percent_of_the_mean_size": 1.5, "mean_absolute_difference_in_changes_between_members_as_percent_of_their_mean_size": null}}}, {"quantity": "the lowest temperature at which the precursor by itself goes on depositing if its carbon can also become graphite with no barrier, in K", "methods_and_checks": ["Our own mean-field simulations of thermal ALD on one face of the film, every 25 °C from 50 to 650 °C, with rate constants from plane-wave DFT: rev-vdW-DF2's structures and vibrations, and each functional's single points. Doses are 10 Pa of the precursor for 2 s and 100 Pa of each co-reactant for 10 s. optB88-vdW is close kin to rev-vdW-DF2, and RPBE has no dispersion, which can give a molecule a false barrier to landing. The model has only the film's own surface and buries free carbon only where a quantity says so, so it can miss the decomposition that ends a real window. It assumes that by-products never return, so that an uphill cycle can run, that a dose of Si or B limits itself, and that just one layer of a compound film can react in a cycle, and mixes freely. It also assumes that H and a co-reactant's own species don't crowd the precursor's, though in DFT's layers they do. Many windows rest on that, so a note gives rev-vdW-DF2's value with shared crowding where it differs. Each cycle has its own list of steps, whose choice can change a carbon-bearing precursor's growth hundreds of times, and decide whether there is any. A full layer can jam, since a step's products need their whole size in it, which can give a false lack of growth. Growth can be very sensitive to those sizes: making one residue 7% smaller cut one cycle's a hundredfold, and giving fragments that differ only in H their own sizes, in place of one, moved some onsets by over 200 K, in several functionals alike. Growth counts as the film's where it's near its composition, the precursor doesn't go on depositing with its residues, and no one foreign solid stays favoured, with over one atom a nm² of its foreign elements on the face, through all the doses (in unlimited growth, the precursor's) of the last cycle, or of most of the last ones where they swing. One usually is after some dose, so a real film may be impure. Growth doesn't count as self-limited where a longer dose of the precursor, or of a co-reactant with Al or Zn, was found to raise the deposit steeply, to several layers. All four functionals put every checked deposition from a halide, a carbonyl or RuO4 too far uphill, by about half of its enthalpy's mean size, so a lack of growth, or etching, may be false even where they agree. This model missed our pass mark against published processes (70% of each outcome right, and temperatures within 50 K, better than guessing their median and 75% in order). So did an earlier version, whose cases guided its changes. It ran at its own doses, on flat faces, and is fitted to no case, but wasn't built blind to any. Growth counted, self-limited or not, at any temperature that the paper tried, unless one foreign solid stayed favoured. The figures are rev-vdW-DF2's. Its new cases are too few for a pass. Of 6 processes that grew the metal, it grew it in 3, but all of those are just old cases with one more dose. In 6 that grew an oxide or a nitride, it grew no metal, but nothing else either. For 7 precursors, its temperatures of decomposition were a mean 219 K from the published ones (42% of the absolute temperature; +162 K with its sign), or 120 K (23%; +40 K) if their carbon can become graphite, against 85 K for guessing their median. Many of the published ones are only upper bounds, and one is disputed. On the old cases, which are no test of the changes, it grew the metal in 19 of the 24 that did (RPBE in 4, and rev-vdW-DF2 in 2 if every adsorbate crowds every other), and wrongly in 3 of the 11 that didn't. It was off by 78 K (16%; +58 K) in 18 lowest reported temperatures of growth, against 47 K for guessing, and by 267 K (50%; +255 K) in 8 of decomposition, or 126 K (24%; +37 K) with graphite, against 86 K. Temperatures outside 50 to 650 °C count as those ends, and without graphite 9 of the 15 precursors didn't decompose below 650 °C. Most of the processes that grew the metal burn the ligands of Ru, Rh or Ir, and none confirms the model's growth from a chloride, or of a silicide or an aluminide. The model also missed our pass mark on published processes for Co, Cu, Ni, Pt, W and four nitrides, with no silicide or aluminide among them. They were listed beforehand, but the model was then changed after runs on closely related cycles, and a few weren't calculated. In rev-vdW-DF2 it grew the metal in 13 of 15 that did (7 if every adsorbate crowds every other, and 4 in RPBE), though two of those were only a Cu precursor's own decomposition. The count stayed at 13 until more of nitrogen's steps were added, which made it 14, but that came after these results had been seen, so the gain is no test. It grew the metal in just 2 of 12 more that had been set aside as poorer tests. It grew a conducting nitride in 2 of 10 that did, and only from 450 °C. Of 28 that gave an oxide, another nitride or nothing, it wrongly grew the conductor in 11 (4 with that crowding), and nothing in 14. With O₂ or O₃ as the only co-reactant, all 12 processes of Co, Cu, Ni and W really gave oxides, but it gave the metal in 7. It was off by a mean 122 K (23% of the absolute temperature; +89 K with its sign) in 11 lowest reported temperatures of growth, most of all on the nitrides, against 79 K for guessing their median. In 11 temperatures of decomposition, many only bounds and none on Cu or Ni, it was off by 264 K (51%; +264 K), or 135 K (26%; +84 K) with graphite, against 66 K. Those figures count as 650 °C the 2 that didn't grow below that, and the 7 that didn't decompose (1 with graphite)."], "members": [{"member": "Mo((CH3)3CN)2(N(CH3)2)2", "note": "No temperature can be given in RPBE. The precursor's carbon has no sink in the model's main runs, so any that stays shuts the face, and limits the growth by assumption. A lack of deposition by the precursor alone, or a window's upper end, is therefore no sign that it's stable. In the other limit, if its carbon can also become graphite with no barrier, which may be too easy, the precursor alone first goes on depositing at 550 °C in rev-vdW-DF2. Only bare C atoms and chains become graphite, so any other fragments can jam the face, and delay that by over 100 K.", "rev-vdW-DF2": 823.0, "r²SCAN+rVV10": 873.0, "optB88-vdW": 823.0}, {"member": "Mo((CH3)3CN)2Cl2", "note": "No temperature can be given in RPBE. With shared crowding, none. The precursor's carbon has no sink in the model's main runs, so any that stays shuts the face, and limits the growth by assumption. A lack of deposition by the precursor alone, or a window's upper end, is therefore no sign that it's stable. In the other limit, if its carbon can also become graphite with no barrier, which may be too easy, the precursor alone first goes on depositing at 625 °C in rev-vdW-DF2. Only bare C atoms and chains become graphite, so any other fragments can jam the face, and delay that by over 100 K.", "rev-vdW-DF2": 898.0, "r²SCAN+rVV10": 873.0, "optB88-vdW": 898.0}, {"member": "Mo(N(CH3)2)4", "note": "No temperature can be given in RPBE. The precursor's carbon has no sink in the model's main runs, so any that stays shuts the face, and limits the growth by assumption. A lack of deposition by the precursor alone, or a window's upper end, is therefore no sign that it's stable. In the other limit, if its carbon can also become graphite with no barrier, which may be too easy, the precursor alone first goes on depositing at 525 °C in rev-vdW-DF2. Only bare C atoms and chains become graphite, so any other fragments can jam the face, and delay that by over 100 K.", "rev-vdW-DF2": 798.0, "r²SCAN+rVV10": 848.0, "optB88-vdW": 798.0}, {"member": "Mo(acac)3", "note": "No temperature can be given in r²SCAN+rVV10 and RPBE. As the precursor lands, a ligand already lets go of much of its hold on the metal, so its binding includes that, and its first barriers aren't those of the whole molecule. Whether a search finds such a form is partly chance, and can make similar precursors' binding differ by over 2 eV. The precursor's carbon has no sink in the model's main runs, so any that stays shuts the face, and limits the growth by assumption. A lack of deposition by the precursor alone, or a window's upper end, is therefore no sign that it's stable. In the other limit, if its carbon can also become graphite with no barrier, which may be too easy, the precursor alone first goes on depositing at 625 °C in rev-vdW-DF2. Only bare C atoms and chains become graphite, so any other fragments can jam the face, and delay that by over 100 K.", "rev-vdW-DF2": 898.0, "optB88-vdW": 898.0}, {"member": "MoCp2Cl2", "note": "As the precursor lands, a ligand already lets go of much of its hold on the metal, so its binding includes that, and its first barriers aren't those of the whole molecule. Whether a search finds such a form is partly chance, and can make similar precursors' binding differ by over 2 eV. The precursor's carbon has no sink in the model's main runs, so any that stays shuts the face, and limits the growth by assumption. A lack of deposition by the precursor alone, or a window's upper end, is therefore no sign that it's stable. In the other limit, if its carbon can also become graphite with no barrier, which may be too easy, the precursor alone first goes on depositing at 400 °C in rev-vdW-DF2. Only bare C atoms and chains become graphite, so any other fragments can jam the face, and delay that by over 100 K.", "rev-vdW-DF2": 673.0, "r²SCAN+rVV10": 548.0, "optB88-vdW": 673.0, "RPBE": 698.0}, {"member": "MoO2(acac)2", "note": "No temperature can be given in r²SCAN+rVV10 and RPBE. The precursor's carbon has no sink in the model's main runs, so any that stays shuts the face, and limits the growth by assumption. A lack of deposition by the precursor alone, or a window's upper end, is therefore no sign that it's stable. In the other limit, if its carbon can also become graphite with no barrier, which may be too easy, the precursor alone first goes on depositing at 625 °C in rev-vdW-DF2. Only bare C atoms and chains become graphite, so any other fragments can jam the face, and delay that by over 100 K. Near or below the simulated amounts of O*, DFT's layers rebuild the face or react, so their saturation is unsure, and a real face may go on reacting.", "rev-vdW-DF2": 898.0, "optB88-vdW": 898.0}], "agreement": {"margin": 25.0, "all methods but RPBE": {"on_each_member's_sign": {"agree": 6, "disagree": 0}, "on_each_pair's_order": {"agree": 9, "disagree": 0, "too_close_to_tell": 6}}, "all methods": {"on_each_member's_sign": {"agree": 6, "disagree": 0}, "on_each_pair's_order": {"agree": 9, "disagree": 0, "too_close_to_tell": 6}}, "optB88-vdW against rev-vdW-DF2": {"on_each_member's_sign": {"agree": 6, "disagree": 0}, "on_each_pair's_order": {"agree": 11, "disagree": 0, "too_close_to_tell": 4}, "mean_difference": 0.0, "mean_absolute_difference_as_percent_of_the_mean_size": 0.0, "mean_absolute_difference_in_changes_between_members_as_percent_of_their_mean_size": 0.0}, "r²SCAN+rVV10 against rev-vdW-DF2": {"on_each_member's_sign": {"agree": 4, "disagree": 0}, "on_each_pair's_order": {"agree": 3, "disagree": 0, "too_close_to_tell": 3}, "mean_difference": -12.5, "mean_absolute_difference_as_percent_of_the_mean_size": 7.8, "mean_absolute_difference_in_changes_between_members_as_percent_of_their_mean_size": 85.7}}}, {"quantity": "the width of the film's window of self-limited growth up to 400 °C, in K (25 for each temperature in it)", "methods_and_checks": ["Our own mean-field simulations of thermal ALD on one face of the film, every 25 °C from 50 to 650 °C, with rate constants from plane-wave DFT: rev-vdW-DF2's structures and vibrations, and each functional's single points. Doses are 10 Pa of the precursor for 2 s and 100 Pa of each co-reactant for 10 s. optB88-vdW is close kin to rev-vdW-DF2, and RPBE has no dispersion, which can give a molecule a false barrier to landing. The model has only the film's own surface and buries free carbon only where a quantity says so, so it can miss the decomposition that ends a real window. It assumes that by-products never return, so that an uphill cycle can run, that a dose of Si or B limits itself, and that just one layer of a compound film can react in a cycle, and mixes freely. It also assumes that H and a co-reactant's own species don't crowd the precursor's, though in DFT's layers they do. Many windows rest on that, so a note gives rev-vdW-DF2's value with shared crowding where it differs. Each cycle has its own list of steps, whose choice can change a carbon-bearing precursor's growth hundreds of times, and decide whether there is any. A full layer can jam, since a step's products need their whole size in it, which can give a false lack of growth. Growth can be very sensitive to those sizes: making one residue 7% smaller cut one cycle's a hundredfold, and giving fragments that differ only in H their own sizes, in place of one, moved some onsets by over 200 K, in several functionals alike. Growth counts as the film's where it's near its composition, the precursor doesn't go on depositing with its residues, and no one foreign solid stays favoured, with over one atom a nm² of its foreign elements on the face, through all the doses (in unlimited growth, the precursor's) of the last cycle, or of most of the last ones where they swing. One usually is after some dose, so a real film may be impure. Growth doesn't count as self-limited where a longer dose of the precursor, or of a co-reactant with Al or Zn, was found to raise the deposit steeply, to several layers. All four functionals put every checked deposition from a halide, a carbonyl or RuO4 too far uphill, by about half of its enthalpy's mean size, so a lack of growth, or etching, may be false even where they agree. This model missed our pass mark against published processes (70% of each outcome right, and temperatures within 50 K, better than guessing their median and 75% in order). So did an earlier version, whose cases guided its changes. It ran at its own doses, on flat faces, and is fitted to no case, but wasn't built blind to any. Growth counted, self-limited or not, at any temperature that the paper tried, unless one foreign solid stayed favoured. The figures are rev-vdW-DF2's. Its new cases are too few for a pass. Of 6 processes that grew the metal, it grew it in 3, but all of those are just old cases with one more dose. In 6 that grew an oxide or a nitride, it grew no metal, but nothing else either. For 7 precursors, its temperatures of decomposition were a mean 219 K from the published ones (42% of the absolute temperature; +162 K with its sign), or 120 K (23%; +40 K) if their carbon can become graphite, against 85 K for guessing their median. Many of the published ones are only upper bounds, and one is disputed. On the old cases, which are no test of the changes, it grew the metal in 19 of the 24 that did (RPBE in 4, and rev-vdW-DF2 in 2 if every adsorbate crowds every other), and wrongly in 3 of the 11 that didn't. It was off by 78 K (16%; +58 K) in 18 lowest reported temperatures of growth, against 47 K for guessing, and by 267 K (50%; +255 K) in 8 of decomposition, or 126 K (24%; +37 K) with graphite, against 86 K. Temperatures outside 50 to 650 °C count as those ends, and without graphite 9 of the 15 precursors didn't decompose below 650 °C. Most of the processes that grew the metal burn the ligands of Ru, Rh or Ir, and none confirms the model's growth from a chloride, or of a silicide or an aluminide. The model also missed our pass mark on published processes for Co, Cu, Ni, Pt, W and four nitrides, with no silicide or aluminide among them. They were listed beforehand, but the model was then changed after runs on closely related cycles, and a few weren't calculated. In rev-vdW-DF2 it grew the metal in 13 of 15 that did (7 if every adsorbate crowds every other, and 4 in RPBE), though two of those were only a Cu precursor's own decomposition. The count stayed at 13 until more of nitrogen's steps were added, which made it 14, but that came after these results had been seen, so the gain is no test. It grew the metal in just 2 of 12 more that had been set aside as poorer tests. It grew a conducting nitride in 2 of 10 that did, and only from 450 °C. Of 28 that gave an oxide, another nitride or nothing, it wrongly grew the conductor in 11 (4 with that crowding), and nothing in 14. With O₂ or O₃ as the only co-reactant, all 12 processes of Co, Cu, Ni and W really gave oxides, but it gave the metal in 7. It was off by a mean 122 K (23% of the absolute temperature; +89 K with its sign) in 11 lowest reported temperatures of growth, most of all on the nitrides, against 79 K for guessing their median. In 11 temperatures of decomposition, many only bounds and none on Cu or Ni, it was off by 264 K (51%; +264 K), or 135 K (26%; +84 K) with graphite, against 66 K. Those figures count as 650 °C the 2 that didn't grow below that, and the 7 that didn't decompose (1 with graphite)."], "members": [{"member": "Mo((CH3)3CN)2(N(CH3)2)2", "note": "The precursor's carbon has no sink in the model's main runs, so any that stays shuts the face, and limits the growth by assumption. A lack of deposition by the precursor alone, or a window's upper end, is therefore no sign that it's stable. In the other limit, if its carbon can also become graphite with no barrier, which may be too easy, the precursor alone first goes on depositing at 550 °C in rev-vdW-DF2. Only bare C atoms and chains become graphite, so any other fragments can jam the face, and delay that by over 100 K.", "rev-vdW-DF2": 0.0, "r²SCAN+rVV10": 0.0, "optB88-vdW": 0.0, "RPBE": 0.0}, {"member": "Mo((CH3)3CN)2Cl2", "note": "The precursor's carbon has no sink in the model's main runs, so any that stays shuts the face, and limits the growth by assumption. A lack of deposition by the precursor alone, or a window's upper end, is therefore no sign that it's stable. In the other limit, if its carbon can also become graphite with no barrier, which may be too easy, the precursor alone first goes on depositing at 625 °C in rev-vdW-DF2. Only bare C atoms and chains become graphite, so any other fragments can jam the face, and delay that by over 100 K.", "rev-vdW-DF2": 0.0, "r²SCAN+rVV10": 0.0, "optB88-vdW": 0.0, "RPBE": 0.0}, {"member": "Mo(N(CH3)2)4", "note": "The precursor's carbon has no sink in the model's main runs, so any that stays shuts the face, and limits the growth by assumption. A lack of deposition by the precursor alone, or a window's upper end, is therefore no sign that it's stable. In the other limit, if its carbon can also become graphite with no barrier, which may be too easy, the precursor alone first goes on depositing at 525 °C in rev-vdW-DF2. Only bare C atoms and chains become graphite, so any other fragments can jam the face, and delay that by over 100 K.", "rev-vdW-DF2": 0.0, "r²SCAN+rVV10": 0.0, "optB88-vdW": 0.0, "RPBE": 0.0}, {"member": "Mo(acac)3", "note": "As the precursor lands, a ligand already lets go of much of its hold on the metal, so its binding includes that, and its first barriers aren't those of the whole molecule. Whether a search finds such a form is partly chance, and can make similar precursors' binding differ by over 2 eV. The precursor's carbon has no sink in the model's main runs, so any that stays shuts the face, and limits the growth by assumption. A lack of deposition by the precursor alone, or a window's upper end, is therefore no sign that it's stable. In the other limit, if its carbon can also become graphite with no barrier, which may be too easy, the precursor alone first goes on depositing at 625 °C in rev-vdW-DF2. Only bare C atoms and chains become graphite, so any other fragments can jam the face, and delay that by over 100 K.", "rev-vdW-DF2": 0.0, "r²SCAN+rVV10": 0.0, "optB88-vdW": 0.0, "RPBE": 0.0}, {"member": "MoBr4", "note": "With shared crowding, 150 K. No calculated solid limits how fast AlHBr2 can leave, so that volatility is assumed.", "rev-vdW-DF2": 0.0, "r²SCAN+rVV10": 0.0, "optB88-vdW": 0.0, "RPBE": 0.0}, {"member": "MoCl4", "note": "With shared crowding, 200 K. AlCl3 leaves as fast as its vapour pressure in the model allows at 50 °C in optB88-vdW. That rate is an upper bound, and the pressure can be several powers of ten off, so any etching, onset or end of growth there is unsure. At 50 °C in rev-vdW-DF2; 50 °C in optB88-vdW the cycles don't settle, but swing, and their mean is given. Such swings need the model's uniform layer, and may not be real.", "rev-vdW-DF2": 0.0, "r²SCAN+rVV10": 0.0, "optB88-vdW": 0.0, "RPBE": 0.0}, {"member": "MoCl5", "note": "No calculated solid limits how fast AlHCl2 can leave, so that volatility is assumed. AlCl3 or MoCl4 leaves as fast as its vapour pressure in the model allows at 50 and 100 °C in optB88-vdW. That rate is an upper bound, and the pressure can be several powers of ten off, so any etching, onset or end of growth there is unsure. ", "rev-vdW-DF2": 0.0, "r²SCAN+rVV10": 0.0, "optB88-vdW": 0.0, "RPBE": 0.0}, {"member": "MoCp2Cl2", "note": "As the precursor lands, a ligand already lets go of much of its hold on the metal, so its binding includes that, and its first barriers aren't those of the whole molecule. Whether a search finds such a form is partly chance, and can make similar precursors' binding differ by over 2 eV. The precursor's carbon has no sink in the model's main runs, so any that stays shuts the face, and limits the growth by assumption. A lack of deposition by the precursor alone, or a window's upper end, is therefore no sign that it's stable. In the other limit, if its carbon can also become graphite with no barrier, which may be too easy, the precursor alone first goes on depositing at 400 °C in rev-vdW-DF2. Only bare C atoms and chains become graphite, so any other fragments can jam the face, and delay that by over 100 K.", "rev-vdW-DF2": 0.0, "r²SCAN+rVV10": 0.0, "optB88-vdW": 0.0, "RPBE": 0.0}, {"member": "MoF5", "note": "No calculated solid limits how fast AlHF2 can leave, so that volatility is assumed. AlF or AlF3 or MoF4 leaves as fast as its vapour pressure in the model allows at 100 and 275 to 500 °C in rev-vdW-DF2; 175 to 225 and 425 to 650 °C in r²SCAN+rVV10; 150 to 175, 250 to 375 and 425 to 550 °C in optB88-vdW; 175 to 225 °C in RPBE. That rate is an upper bound, and the pressure can be several powers of ten off, so any etching, onset or end of growth there is unsure. At 50 and 275 to 300 °C in rev-vdW-DF2; 150 °C in r²SCAN+rVV10; 275 °C in optB88-vdW; 200 °C in RPBE the cycles don't settle, but swing, and their mean is given. Such swings need the model's uniform layer, and may not be real.", "rev-vdW-DF2": 0.0, "r²SCAN+rVV10": 0.0, "optB88-vdW": 0.0, "RPBE": 0.0}, {"member": "MoF6", "note": "No calculated solid limits how fast AlHF2 can leave, so that volatility is assumed. AlF or AlF3 leaves as fast as its vapour pressure in the model allows at 275 to 450 °C in rev-vdW-DF2; 425 to 650 °C in r²SCAN+rVV10; 250 to 375 and 425 to 525 °C in optB88-vdW; 175 to 225 °C in RPBE. That rate is an upper bound, and the pressure can be several powers of ten off, so any etching, onset or end of growth there is unsure. At 50 to 75 and 275 to 300 °C in rev-vdW-DF2; 275 °C in optB88-vdW; 200 °C in RPBE the cycles don't settle, but swing, and their mean is given. Such swings need the model's uniform layer, and may not be real.", "rev-vdW-DF2": 0.0, "r²SCAN+rVV10": 0.0, "optB88-vdW": 0.0, "RPBE": 0.0}, {"member": "MoI4", "note": "With shared crowding, 100 K. No calculated solid limits how fast AlHI2 can leave, so that volatility is assumed. AlI3 or MoI3 leaves as fast as its vapour pressure in the model allows at 400 to 425 °C in rev-vdW-DF2; 425 to 525 °C in r²SCAN+rVV10; 50 to 100 and 425 to 475 °C in optB88-vdW. That rate is an upper bound, and the pressure can be several powers of ten off, so any etching, onset or end of growth there is unsure. In rev-vdW-DF2 MoI4's dose is over 10,000 times its vapour pressure at 50 to 75 °C, so it would probably just condense there. The model doesn't let it, so any growth there may be false. At 75 °C in r²SCAN+rVV10 the cycles don't settle, but swing, and their mean is given. Such swings need the model's uniform layer, and may not be real.", "rev-vdW-DF2": 0.0, "r²SCAN+rVV10": 0.0, "optB88-vdW": 0.0, "RPBE": 0.0}, {"member": "MoO2(acac)2", "note": "The precursor's carbon has no sink in the model's main runs, so any that stays shuts the face, and limits the growth by assumption. A lack of deposition by the precursor alone, or a window's upper end, is therefore no sign that it's stable. In the other limit, if its carbon can also become graphite with no barrier, which may be too easy, the precursor alone first goes on depositing at 625 °C in rev-vdW-DF2. Only bare C atoms and chains become graphite, so any other fragments can jam the face, and delay that by over 100 K. Near or below the simulated amounts of O*, DFT's layers rebuild the face or react, so their saturation is unsure, and a real face may go on reacting.", "rev-vdW-DF2": 0.0, "r²SCAN+rVV10": 0.0, "optB88-vdW": 0.0, "RPBE": 0.0}, {"member": "MoO2Br2", "note": "AlBr leaves as fast as its vapour pressure in the model allows at 50 °C in RPBE. That rate is an upper bound, and the pressure can be several powers of ten off, so any etching, onset or end of growth there is unsure. Near or below the simulated amounts of O*, DFT's layers rebuild the face or react, so their saturation is unsure, and a real face may go on reacting.", "rev-vdW-DF2": 0.0, "r²SCAN+rVV10": 0.0, "optB88-vdW": 0.0, "RPBE": 0.0}, {"member": "MoO2Cl2", "note": "Near or below the simulated amounts of O*, DFT's layers rebuild the face or react, so their saturation is unsure, and a real face may go on reacting.", "rev-vdW-DF2": 0.0, "r²SCAN+rVV10": 0.0, "optB88-vdW": 0.0, "RPBE": 0.0}, {"member": "MoO2F2", "note": "AlF or MoO2F leaves as fast as its vapour pressure in the model allows at 475 to 550 °C in rev-vdW-DF2; 525 to 650 °C in r²SCAN+rVV10; 250 and 500 to 575 °C in optB88-vdW. That rate is an upper bound, and the pressure can be several powers of ten off, so any etching, onset or end of growth there is unsure. Near or below the simulated amounts of O*, DFT's layers rebuild the face or react, so their saturation is unsure, and a real face may go on reacting.", "rev-vdW-DF2": 0.0, "r²SCAN+rVV10": 0.0, "optB88-vdW": 0.0, "RPBE": 0.0}, {"member": "MoO2I2", "note": "In rev-vdW-DF2 MoO2I2's dose is over 10,000 times its vapour pressure at 50 to 75 °C, so it would probably just condense there. The model doesn't let it, so any growth there may be false. Near or below the simulated amounts of O*, DFT's layers rebuild the face or react, so their saturation is unsure, and a real face may go on reacting.", "rev-vdW-DF2": 0.0, "r²SCAN+rVV10": 0.0, "optB88-vdW": 0.0, "RPBE": 0.0}, {"member": "MoOCl3", "note": "With shared crowding, 200 K. AlCl3 or MoCl3 or MoCl4 or MoOCl2 leaves as fast as its vapour pressure in the model allows at 350 °C in r²SCAN+rVV10; 50 to 150 and 350 to 375 °C in optB88-vdW. That rate is an upper bound, and the pressure can be several powers of ten off, so any etching, onset or end of growth there is unsure. At 325 °C in r²SCAN+rVV10 the cycles don't settle, but swing, and their mean is given. Such swings need the model's uniform layer, and may not be real.", "rev-vdW-DF2": 0.0, "r²SCAN+rVV10": 0.0, "optB88-vdW": 0.0, "RPBE": 0.0}, {"member": "MoOCl4", "note": "AlCl or AlCl3 or MoOCl3 leaves as fast as its vapour pressure in the model allows at 275 °C in r²SCAN+rVV10; 50 °C in optB88-vdW. That rate is an upper bound, and the pressure can be several powers of ten off, so any etching, onset or end of growth there is unsure. Near or below the simulated amounts of O*, DFT's layers rebuild the face or react, so their saturation is unsure, and a real face may go on reacting.", "rev-vdW-DF2": 0.0, "r²SCAN+rVV10": 0.0, "optB88-vdW": 0.0, "RPBE": 0.0}, {"member": "MoOF4", "note": "No calculated solid limits how fast AlHF2 can leave, so that volatility is assumed. AlF or AlF3 leaves as fast as its vapour pressure in the model allows at 275 to 350, 400 to 425 and 475 °C in rev-vdW-DF2; 425 to 625 °C in r²SCAN+rVV10; 250 to 375 and 425 to 500 °C in optB88-vdW; 175 to 225 °C in RPBE. That rate is an upper bound, and the pressure can be several powers of ten off, so any etching, onset or end of growth there is unsure. At 300 °C in rev-vdW-DF2; 275 to 300 °C in optB88-vdW the cycles don't settle, but swing, and their mean is given. Such swings need the model's uniform layer, and may not be real. Near or below the simulated amounts of O*, DFT's layers rebuild the face or react, so their saturation is unsure, and a real face may go on reacting.", "rev-vdW-DF2": 0.0, "r²SCAN+rVV10": 0.0, "optB88-vdW": 0.0, "RPBE": 0.0}], "agreement": {"margin": 25.0, "all methods but RPBE": {"on_each_member's_sign": {"agree": 0, "disagree": 0, "too_close_to_tell": 19}, "on_each_pair's_order": {"agree": 0, "disagree": 0, "too_close_to_tell": 171}}, "all methods": {"on_each_member's_sign": {"agree": 0, "disagree": 0, "too_close_to_tell": 19}, "on_each_pair's_order": {"agree": 0, "disagree": 0, "too_close_to_tell": 171}}, "r²SCAN+rVV10 against rev-vdW-DF2": {"on_each_member's_sign": {"agree": 0, "disagree": 0, "too_close_to_tell": 19}, "on_each_pair's_order": {"agree": 0, "disagree": 0, "too_close_to_tell": 171}, "mean_difference": 0.0, "mean_absolute_difference_as_percent_of_the_mean_size": null, "mean_absolute_difference_in_changes_between_members_as_percent_of_their_mean_size": null}, "optB88-vdW against rev-vdW-DF2": {"on_each_member's_sign": {"agree": 0, "disagree": 0, "too_close_to_tell": 19}, "on_each_pair's_order": {"agree": 0, "disagree": 0, "too_close_to_tell": 171}, "mean_difference": 0.0, "mean_absolute_difference_as_percent_of_the_mean_size": null, "mean_absolute_difference_in_changes_between_members_as_percent_of_their_mean_size": null}, "RPBE against rev-vdW-DF2": {"on_each_member's_sign": {"agree": 0, "disagree": 0, "too_close_to_tell": 19}, "on_each_pair's_order": {"agree": 0, "disagree": 0, "too_close_to_tell": 171}, "mean_difference": 0.0, "mean_absolute_difference_as_percent_of_the_mean_size": null, "mean_absolute_difference_in_changes_between_members_as_percent_of_their_mean_size": null}}}]}